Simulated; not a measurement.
{"formula": "Fr3MoS4", "space_group": "Pmmn", "property": "Bader charges", "method": {"name": "r²SCAN+rVV10, with Bader's analysis of the density", "program": "our DFT code", "known_error": "In our tests on over 100 crystals, our DFT code's and VASP's mean charges of an element differed by 0.01 e in the median, and by about 0.3 e at most, in perchlorates, where our DFT code's match a calculation with all the electrons."}, "notes": ["Sites are numbered by element in the order of the structure's list, and are given only where an element's atoms differ by 0.05 e or more.", "A Bader charge is not an oxidation state: in a salt it's usually smaller, and in an alloy it also counts how the atoms share the space.", "Our own script averages the atoms' charges, and gives any maximum of the density on a bond between two like atoms of a non-metal or metalloid to those atoms.", "Electrons between the atoms, as in an electride, count as an atom's unless the density has a maximum there.", "The values leave out spin–orbit coupling.", "The remaining notes are on the crystal's structure and ground state.", "Nearly all the compounds of Fr from which the hull is built are copies of like elements' compounds, so a missing competing phase is likelier than usual.", "r²SCAN+rVV10 can give a metal moments that are too large, or that the real one lacks, and can choose the wrong order."], "caution": "The crystal's structure or ground state is in some doubt; see the notes after the results.", "values": {"mean_charges_e": {"Fr": 0.82, "Mo": 1.5, "S": -0.99}, "charges_of_unlike_sites_e": {"S1": -1.02, "S2": -0.95}, "mean_basin_volumes_Å3": {"Fr": 42.7, "Mo": 15.2, "S": 35.6}}, "structure": {"origin_choice": 2, "cell": {"a": 6.83, "b": 11.267, "c": 7.472}, "sites": [["Fr", "2a", 0.25, 0.25, 0.086], ["Fr", "4e", 0.25, 0.5024, 0.6871], ["Mo", "2b", 0.25, 0.75, 0.3049], ["S", "4e", 0.25, 0.5824, 0.1423], ["S", "4f", 0.0092, 0.25, 0.5153]], "relaxed_in": "r²SCAN+rVV10", "starting_structure": "a guess, made by putting other elements into another crystal's structure, with its cell estimated from like compounds, by learned potentials and a fit to DFT's volumes"}, "ground_state": {"method": "r²SCAN+rVV10", "program": "our DFT code", "energy_above_hull_meV_per_atom": 0, "magnetic_order": "ferromagnetic", "kind_of_order_is_decided_in_this_method": false}, "notes_on_the_results": {"notes": ["The remaining notes are on the crystal's structure and ground state.", "The crystal's relaxation began in space group Pmn2_1 with 16 atoms in the primitive cell, and ended within 0.03 Å of the higher symmetry of space group Pmmn.", "The magnetic order is undecided, since the lowest states are too close to rank with confidence."]}, "run_times": {"this_property": ["Our DFT code, r²SCAN+rVV10 single point with Bader charges (16 atoms, 192 k-points, spin-polarised): 3.2 min on 16 vCPUs (Intel Xeon)."]}}